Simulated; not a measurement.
{"material": "Pa-3 RuSe₂(100) on R-3m CuAlO₂(01-12)", "family": "junctions of semiconductors and insulators", "design": {"substrate": "CuAlO2", "film": "RuSe2", "fit": 1}, "method": "One abrupt interface between two stoichiometric slabs in vacuum, at 0 K, with the film strained to the substrate. Indices are on the axes of each space group's standard setting. Each crystal was relaxed beforehand in r²SCAN+rVV10 in VASP. The learned potential PET-MAD ranked its faces and endings, and with D3 chose the arrangement, and but for magnetic metals and some other magnets set the film's thinning and inner displacements and each slab's far face, which DFT holds as they are. r²SCAN+rVV10 in our DFT code (PAW, 480 eV, dipole correction) relaxed up to 6 Å on each side of the interface, and the same atoms of each slab alone, for up to three pairs of endings. The values are those of the pair with the highest work of separation less the cost of its two cuts, which is the potential's less what the bare slabs gain in DFT. Band edges are those of the unstrained bulk crystals in HSE06, plus any spin–orbit shift from r²SCAN in VASP, lined up by the atoms' potentials in each slab's middle, and followed to the interface along any field there.", "check_against_measurements": {"summary": "The valence offsets were compared with published measurements on 103 pairs, whatever face was measured, and the conduction offsets on 40, many of them derived from measured gaps. They were 0.91 and 0.93 eV off (root mean square). Half of the valence offsets were within 0.38 eV, but 19 missed by over 1 eV, and the worst by 3.9 eV. Sorted afterwards, those with a face that is said to be made neutral by a partly filled plane, or with a warning of a field, did no better than predicting no change, and those with a gap of over 6 eV were about 1.2 eV off. The work and the dipole are unchecked. About a fifth of the library was added after this comparison: most of its magnets, ordered alloys and semimetals, every crystal of over 24 atoms, and those with Pr, Nd or a noble gas.", "properties": {"valence offset": {"bar": "missed, with a mean error in a change of 0.92 eV, against a bar of 0.35 and 1.76 for predicting no change", "least_change_taken_as_resolved": "0.95 eV"}, "conduction offset": {"bar": "missed, with a mean error in a change of 0.70 eV, against a bar of 0.35 and 1.42 for predicting no change", "least_change_taken_as_resolved": "0.95 eV"}}}, "known_limit": "Our DFT code often warns that a k-mesh, which is shifted off Γ, lacks the crystal's symmetry. For 107 bulk crystals with that warning, the HSE06 gaps were within 0.1 eV of VASP's. Its effect on the slabs is untested.", "warnings": ["Nothing tests how far the two crystals would react in time, or whether this interface could be grown. Other faces, endings or oxygen contents can give very different values."], "substrate": {"formula": "CuAlO2", "space_group": "R-3m", "lattice_lengths_A": [2.834, 2.834, 16.945], "face": "(01-12)", "cells_in_the_ending": 1, "outer_planes_before_relaxing": "O, CuAl at 0.5 Å, O at 1.0 Å, O at 2.4 Å", "on_the_relaxed_bare_face": "each element's outermost atom lies at a depth of 0.0 Å for O, 0.5 Å for Cu and 0.6 Å for Al", "hse06_gap_eV": 3.5, "r2scan_rvv10_gap_without_spin_orbit_coupling_eV": 2.24, "spin_orbit_coupling_included": true, "bare_ionisation_energy_eV": 5.93, "bare_electron_affinity_eV": 2.43}, "film": {"formula": "RuSe2", "space_group": "Pa-3", "lattice_lengths_A": [5.957, 5.957, 5.957], "face": "(100)", "cells_in_the_ending": 1, "outer_planes_before_relaxing": "Se₂, Ru₂ at 0.7 Å, Se₂ at 1.4 Å, Se₂ at 3.0 Å", "on_the_relaxed_bare_face": "each element's outermost atom lies at a depth of 0.0 Å for Se and 0.9 Å for Ru", "note": "The lattice lengths are the unstrained crystal's, and the bare levels the strained film's.", "hse06_gap_eV": 1.23, "r2scan_rvv10_gap_without_spin_orbit_coupling_eV": 0.47, "spin_orbit_coupling_included": true, "bare_ionisation_energy_eV": 5.9, "bare_electron_affinity_eV": 4.67}, "fit": "1 cell of RuSe₂(100) on 2 of CuAlO₂(01-12), with [001] along [2-1-10], in 33.3 Å² and 112 atoms; the film is strained by −1.3% and −4.8% in the plane and +1.3% along its normal", "values": {"valence_offset_eV": -0.07, "conduction_offset_eV": -2.34, "work_of_separation_J_per_m2": 0.86, "shortest_distance_across_A": 2.58, "interface_dipole_eV": -0.1, "alignment": "between types I and II, as the two valence edges are nearly level"}, "standard_errors": {}, "definitions": {"valence_offset_eV": "The film's valence edge less the substrate's.", "conduction_offset_eV": "The film's conduction edge less the substrate's.", "work_of_separation_J_per_m2": "The energy to part the interface into two relaxed slabs, with the film still strained.", "shortest_distance_across_A": "The shortest distance between an atom of the substrate and one of the film.", "interface_dipole_eV": "How far joining raises the film's levels against the substrate's, from where a common vacuum level puts them."}, "search": ["the learned potential PET-MAD, with D3's dispersion, relaxed 32 placings, and has a work of separation of 0.82 J/m² for this one", "CuAlO₂ ends, before relaxing and in one cell of its face, in O, CuAl at 0.5 Å, O at 1.0 Å, O at 2.4 Å", "RuSe₂ ends, before relaxing and in one cell of its face, in Se₂, Ru₂ at 0.7 Å, Se₂ at 1.4 Å, Se₂ at 3.0 Å"], "other_endings": [], "bonding": "shortest distance across 2.58 Å (Se–Al, the film's atom first); contacts within 1.17 times their covalent radii and 0.7 Å of both atoms' shortest: Se–Al 3.0 per nm² at 2.58 Å, Se–Cu 6.0 per nm² at 2.63–2.93 Å, Ru–Cu 3.0 per nm² at 3.15 Å", "structure": {"cell_A": [[5.669, 0.0, 0.0], [0.0, 5.881, 0.0], [0.0, 0.0, 56.0]], "symbols": "O Cu Al O O Cu Al O O Cu Al O O Cu Al O O Cu Al O O Cu Al O O Cu Al O O Cu Al O O Cu Al O O Cu Al O O Cu Al O O Cu Al O O Cu Al O O Cu Al O O Cu Al O O Cu Al O Se Se Ru Ru Se Se Se Se Ru Ru Se Se Se Se Ru Ru Se Se Se Se Ru Ru Se Se Se Se Ru Ru Se Se Se Se Ru Ru Se Se Se Se Ru Ru Se Se Se Se Ru Ru Se Se", "substrate_atoms": 64, "positions_from_the_learned_potential_A": [[1.42, 2.82, 6.9], [1.42, 1.03, 7.39], [5.67, 3.79, 7.47], [1.42, 5.09, 7.81], [5.67, 3.54, 9.3], [0.0, 1.75, 9.77], [1.42, 4.71, 9.74], [5.67, 5.85, 10.25], [1.42, 4.25, 11.6], [1.42, 2.47, 12.11], [0.0, 5.41, 12.11], [1.42, 0.68, 12.62], [0.0, 4.94, 13.95], [0.0, 3.15, 14.46], [1.42, 0.21, 14.46], [0.0, 1.36, 14.98], [1.42, 5.62, 16.3], [1.42, 3.83, 16.82], [0.0, 0.89, 16.82], [1.42, 2.04, 17.34], [0.0, 0.42, 18.66], [0.0, 4.51, 19.18], [1.42, 1.57, 19.18], [0.0, 2.73, 19.69], [1.42, 1.12, 21.03], [1.42, 5.23, 21.56], [0.01, 2.28, 21.54], [1.42, 3.44, 22.02], [5.65, 1.88, 23.43], [5.65, 0.07, 23.91], [1.42, 3.12, 23.89], [5.66, 4.16, 24.36], [4.25, 2.82, 6.9], [4.25, 1.03, 7.39], [2.83, 3.79, 7.47], [4.25, 5.09, 7.81], [2.83, 3.54, 9.3], [2.84, 1.75, 9.77], [4.25, 4.71, 9.74], [2.83, 5.85, 10.25], [4.25, 4.25, 11.6], [4.25, 2.47, 12.11], [2.83, 5.41, 12.11], [4.25, 0.68, 12.62], [2.83, 4.94, 13.95], [2.83, 3.15, 14.46], [4.25, 0.21, 14.46], [2.83, 1.36, 14.98], [4.25, 5.62, 16.3], [4.25, 3.83, 16.82], [2.83, 0.89, 16.82], [4.25, 2.04, 17.34], [2.83, 0.42, 18.66], [2.83, 4.51, 19.18], [4.25, 1.57, 19.18], [2.83, 2.73, 19.69], [4.25, 1.13, 21.03], [4.25, 5.24, 21.52], [2.83, 2.27, 21.55], [4.25, 3.45, 21.96], [2.85, 1.87, 23.43], [2.89, 0.07, 24.0], [4.26, 3.17, 23.78], [2.85, 4.12, 24.41], [1.3, 5.09, 49.1], [4.13, 3.51, 49.1], [0.61, 2.89, 48.19], [3.44, 5.7, 48.19], [5.65, 0.6, 47.62], [2.81, 2.12, 47.63], [2.85, 5.05, 46.05], [0.02, 3.54, 46.05], [3.53, 2.83, 45.31], [0.69, 5.77, 45.31], [4.19, 0.6, 44.56], [1.36, 2.11, 44.56], [1.36, 5.06, 43.03], [4.18, 3.53, 43.03], [0.69, 2.83, 42.28], [3.53, 5.77, 42.28], [0.03, 0.59, 41.54], [2.87, 2.12, 41.54], [2.87, 5.06, 40.01], [0.03, 3.53, 40.01], [3.52, 2.82, 39.27], [0.69, 5.77, 39.27], [4.19, 0.59, 38.52], [1.35, 2.12, 38.52], [1.36, 5.06, 37.0], [4.18, 3.53, 37.0], [0.69, 2.83, 36.25], [3.53, 5.77, 36.25], [0.03, 0.59, 35.51], [2.87, 2.12, 35.51], [2.87, 5.06, 33.98], [0.03, 3.53, 33.98], [3.52, 2.82, 33.23], [0.69, 5.77, 33.23], [4.19, 0.59, 32.49], [1.35, 2.12, 32.48], [1.35, 5.05, 30.96], [4.19, 3.54, 30.97], [0.69, 2.82, 30.2], [3.53, 5.77, 30.21], [0.03, 0.59, 29.46], [2.86, 2.12, 29.47], [2.79, 5.07, 27.91], [5.63, 3.54, 27.9], [3.44, 2.81, 27.31], [0.6, 5.8, 27.28], [4.14, 0.61, 26.42], [1.32, 2.11, 26.45]], "relaxed_positions_A": [[1.42, 2.82, 6.9], [1.42, 1.03, 7.39], [5.67, 3.79, 7.47], [1.42, 5.09, 7.81], [5.67, 3.54, 9.3], [0.0, 1.75, 9.77], [1.42, 4.71, 9.74], [5.67, 5.85, 10.25], [1.42, 4.25, 11.6], [1.42, 2.47, 12.11], [0.0, 5.41, 12.11], [1.42, 0.68, 12.62], [0.0, 4.94, 13.95], [0.0, 3.15, 14.46], [1.42, 0.21, 14.46], [0.0, 1.36, 14.98], [1.42, 5.62, 16.3], [1.42, 3.83, 16.82], [0.0, 0.89, 16.82], [1.42, 2.04, 17.34], [0.0, 0.42, 18.66], [0.0, 4.51, 19.18], [1.42, 1.57, 19.18], [0.01, 2.73, 19.7], [1.42, 1.11, 21.03], [1.44, 5.21, 21.56], [0.01, 2.26, 21.54], [1.44, 3.42, 22.04], [5.66, 1.83, 23.41], [5.7, 0.02, 23.91], [1.44, 3.05, 23.9], [5.69, 4.13, 24.35], [4.25, 2.82, 6.9], [4.25, 1.03, 7.39], [2.83, 3.79, 7.47], [4.25, 5.09, 7.81], [2.83, 3.54, 9.3], [2.84, 1.75, 9.77], [4.25, 4.71, 9.74], [2.83, 5.85, 10.25], [4.25, 4.25, 11.6], [4.25, 2.47, 12.11], [2.83, 5.41, 12.11], [4.25, 0.68, 12.62], [2.83, 4.94, 13.95], [2.83, 3.15, 14.46], [4.25, 0.21, 14.46], [2.83, 1.36, 14.98], [4.25, 5.62, 16.3], [4.25, 3.83, 16.82], [2.83, 0.89, 16.82], [4.25, 2.04, 17.34], [2.83, 0.42, 18.66], [2.83, 4.51, 19.18], [4.25, 1.57, 19.18], [2.83, 2.73, 19.7], [4.26, 1.11, 21.03], [4.25, 5.22, 21.51], [2.84, 2.25, 21.55], [4.25, 3.43, 22.0], [2.85, 1.81, 23.41], [2.87, -0.02, 23.99], [4.28, 3.1, 23.8], [2.9, 4.02, 24.52], [1.2, 5.17, 48.83], [4.04, 3.59, 48.83], [0.51, 2.97, 47.92], [3.35, 5.78, 47.92], [5.55, 0.68, 47.35], [2.72, 2.2, 47.36], [2.76, 5.13, 45.78], [-0.08, 3.63, 45.78], [3.43, 2.91, 45.05], [0.6, 5.85, 45.04], [4.1, 0.68, 44.29], [1.26, 2.19, 44.29], [1.26, 5.14, 42.76], [4.09, 3.61, 42.76], [0.6, 2.91, 42.02], [3.44, 5.85, 42.02], [-0.06, 0.67, 41.27], [2.77, 2.2, 41.27], [2.77, 5.14, 39.75], [-0.06, 3.61, 39.75], [3.43, 2.91, 39.0], [0.6, 5.85, 39.0], [4.09, 0.67, 38.26], [1.25, 2.2, 38.25], [1.26, 5.14, 36.73], [4.09, 3.61, 36.73], [0.6, 2.91, 35.98], [3.44, 5.85, 35.98], [-0.06, 0.67, 35.24], [2.77, 2.2, 35.24], [2.77, 5.14, 33.71], [-0.06, 3.61, 33.71], [3.43, 2.91, 32.97], [0.6, 5.85, 32.97], [4.09, 0.67, 32.22], [1.25, 2.2, 32.22], [1.25, 5.14, 30.7], [4.08, 3.62, 30.7], [0.59, 2.91, 29.94], [3.42, 5.85, 29.95], [-0.08, 0.68, 29.21], [2.76, 2.2, 29.21], [2.69, 5.15, 27.69], [5.53, 3.63, 27.67], [3.34, 2.93, 27.02], [0.51, 5.85, 27.03], [4.05, 0.71, 26.23], [1.23, 2.15, 26.31]], "largest_force_eV_per_A": 0.031}, "run_times": ["structure search with the learned potential PET-MAD and D3 (112 atoms): 212 s on 16 vCPUs (AMD EPYC).", "r²SCAN+rVV10 potentials and edges of a bulk crystal in our DFT code, 2 runs (4 to 12 atoms): 5 to 6 s each on 16 vCPUs (AMD EPYC).", "HSE06 band edges of a bulk crystal in our DFT code, 2 runs (4 to 12 atoms): 6 to 13 s each on 16 vCPUs (AMD EPYC).", "r²SCAN+rVV10 relaxation of a slab in our DFT code, 3 runs (48 to 112 atoms): 58 to 647 s each on 16 vCPUs (Intel Xeon).", "r²SCAN+rVV10 single point of a slab in our DFT code, 3 runs (48 to 112 atoms): 41 to 170 s each on 16 vCPUs (Intel Xeon)."]}